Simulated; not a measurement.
{"subject": "Diffusion of C as an interstitial along the coincidence interface of Al3Sc(111) with N-terminated WC-type TaN(0001)", "series": ["Interstitials diffusing along the coincidence interface of Al3Sc(111) with N-terminated WC-type TaN(0001), in which the moving element changes", "Diffusion of C as an interstitial along interfaces of Al3Sc (L12), in which the liner or cap changes"], "method": "Plane-wave PAW r²SCAN, at a cutoff of 510 eV, with no spin–orbit coupling, zero-point energy, tunnelling or entropy. The periodic cell has 156 sites and one defect, 10.0 Å from its images. Its size is fixed, as are the atoms at its second interface, 13.1 Å away through the Al3Sc and 9.9 Å on the other side. The perfect crystal's cell has 108 sites, and meshes that are about as dense. A learned potential proposed the defect's forms and the hops between them, some of several atoms at once, from 4.5 Å into the Al3Sc, where heights are negative, to 1.0 Å beyond the interface. The guest wasn't tried on the sites of the TaN or inside that, where it may lie lower. An optimiser of ours then relaxed on r²SCAN's forces the forms that might be lowest, and the forms and saddles of the lowest routes, aiming at 0.03 eV/Å, on 4 k-points and with a Gaussian smearing of 0.25 eV. Those runs had no spin. Hops in which atoms pass from site to site in a ring round the cell, or that take an antisite about half its width from the rest of the defect, were left out. Each relaxed hop was traced from end to end, in steps that move no atom by more than about 1 Å, so a short one may have no points but its ends and its top. No frequencies were calculated. Each energy is a single point on 28 k-points, with a search for lower electronic states, extrapolated from a smearing of 0.15 eV. There the program solves a few k-points and interpolates to the rest, and the search's trials take a coarser mesh. The other methods are such single points on r²SCAN's deciding structures, on 28 k-points, scaled to their own volume of Al3Sc: PBEsol (480 eV, lengths × 0.9961) and RPBE (480 eV, lengths × 1.0128). Lengths, charges and moments are r²SCAN's. A route is a chain of hops that carries C on without end, at least partly along the named direction, and its migration barrier is its highest point over that defect's lowest form. Each migration barrier counts from the lowest state in its own cell, so where the interface binds the mover it can have a higher one than the crystal and still carry more.", "known_errors": "In random cases without a gap, a second search, twice as hard and on another potential, changed the easiest direction's value by 0.03 eV on average (2% of the mean value), and by over 0.1 eV in 4 of 32, and the other direction's by 0.02 eV on average (1% of the mean value), and by over 0.1 eV in 3 of 32. In tests, mostly of metals' grain boundaries, a new search in a cell of about twice the area changed the easiest direction's value by 0.15 eV on average (8% of the mean value), and by over 0.1 eV in 7 of 12, and the other direction's by 0.13 eV on average (6% of the mean value), and by over 0.1 eV in 3 of 11. One ordered boundary or interface at 0 K isn't a real one, which is more disordered and has many routes.", "lab_check": "This sort missed its lab check, of activation energies along wires' interfaces. Differences between liners or caps were off by 0.39 eV, or 128% of their measured size. Real liners and caps are often amorphous, and ours are crystals.", "clean_interface": {"method": "r²SCAN", "surface_cells_of_wire_and_partner": [1, 4], "angle_between_their_shortest_lattice_vectors_deg": 0.0, "wire_strain_percent": 0, "partner_principal_strains_percent": [-1.6, -1.6], "wire_thickness_A": 13.1, "partner_thickness_A": 9.9, "wire_atoms_in_a_full_layer": 12, "wire_atoms_added_at_the_interface": 0, "wires_outer_layers": [{"atoms": 12, "spacing_from_the_partners_first_layer_A": 1.2}], "pairs_across_the_interface": {"Al-N": {"shortest_A": 2.01, "within_2.3_A": {"pairs_per_nm2": 31.1, "mean_A": 2.02}}, "Al-Ta": {"shortest_A": 3.06, "within_3.49_A": {"pairs_per_nm2": 31.1, "mean_A": 3.08}}, "Sc-N": {"shortest_A": 2.17, "within_2.89_A": {"pairs_per_nm2": 10.4, "mean_A": 2.17}}, "Sc-Ta": {"shortest_A": 3.2, "within_4.08_A": {"pairs_per_nm2": 10.4, "mean_A": 3.2}}}, "work_of_parting_one_layer_within_the_wire_J_m2": 2.63, "found_by": "learned potentials' searches over translations and the number of the wire's formula units, with the lowest forms relaxed in r²SCAN. The orientation and termination were chosen, and the interface was kept sharp."}, "in_the_perfect_crystal": [{"defect": "C as an interstitial", "searched": {"PET-MAD": {"starts": 29, "forms": 3, "paths": 36}, "r²SCAN": {"forms": 3, "paths": 3}}, "forms": [{"form": "A", "C": {"neighbours_A": {"Al": [2.03, 2.03, 2.03, 2.03], "Sc": [2.17, 2.17]}, "next_atom_beyond_those_A": 3.58, "Voronoi_volume_A3": 8.9, "Bader_charge_e": -3.26}, "over_the_lowest_form_eV": {"r²SCAN": 0.0}}, {"form": "B", "C": {"neighbours_A": {"Al": [1.88, 1.88, 2.11, 2.12]}, "next_atom_beyond_those_A": 2.43, "Voronoi_volume_A3": 9.7, "Bader_charge_e": -3.13}, "over_the_lowest_form_eV": {"r²SCAN": 1.51}}], "main_hops": [{"hop": 1, "between_forms": ["B", "B"], "atoms_that_move_A": [["C", 1.8]], "C_at_the_top": {"neighbours_A": {"Al": [1.91, 2.14, 2.17, 2.17, 2.21]}, "next_atom_beyond_those_A": 3.0, "Voronoi_volume_A3": 10.8}, "top_over_its_two_ends_eV": {"r²SCAN": [0.3, 0.3]}, "top_over_the_lowest_form_eV": {"r²SCAN": 1.81}}, {"hop": 2, "between_forms": ["A", "B"], "atoms_that_move_A": [["C", 1.61]], "C_at_the_top": {"neighbours_A": {"Al": [1.87, 1.87, 2.37], "Sc": [2.14, 2.33]}, "next_atom_beyond_those_A": 2.91, "Voronoi_volume_A3": 10.5, "Bader_charge_e": -2.75}, "top_over_its_two_ends_eV": {"r²SCAN": [1.98, 0.47]}, "top_over_the_lowest_form_eV": {"r²SCAN": 1.98}}], "lowest_route_in_any_direction": {"hops_in_a_repeat": 3, "repeat_A": 4.09, "highest_hop": 2, "migration_barrier_eV": {"r²SCAN": 1.98, "PBEsol": 1.91, "RPBE": 1.75}}}], "at_the_interface": [{"defect": "C as an interstitial", "searched": {"PET-MAD": {"starts": 122, "forms": 21, "paths": 51}, "r²SCAN": {"forms": 6, "paths": 4, "further_tops_looked_at": 1}}, "forms": [{"form": "A", "C": {"height_A": -4.16, "neighbours_A": {"Al": [2.03, 2.03, 2.03, 2.03], "Sc": [2.16, 2.17]}, "next_atom_beyond_those_A": 3.57, "Voronoi_volume_A3": 8.9}, "over_the_lowest_form_eV": {"r²SCAN": 0.0}}, {"form": "B", "C": {"height_A": -1.88, "neighbours_A": {"Al": [2.02, 2.02, 2.07, 2.07], "Sc": [2.14, 2.16], "N": [2.59]}, "next_atom_beyond_those_A": 3.51, "Voronoi_volume_A3": 9.0, "Bader_charge_e": -3.22}, "over_the_lowest_form_eV": {"r²SCAN": 0.33}}, {"form": "C", "C": {"height_A": -1.81, "neighbours_A": {"Al": [1.86, 1.88]}, "next_atom_beyond_those_A": 2.15, "Voronoi_volume_A3": 9.7}, "over_the_lowest_form_eV": {"r²SCAN": 0.81}}, {"form": "D", "C": {"height_A": -1.81, "neighbours_A": {"Al": [1.86, 1.89]}, "next_atom_beyond_those_A": 2.15, "Voronoi_volume_A3": 9.7}, "over_the_lowest_form_eV": {"r²SCAN": 0.82}}], "main_hops": [{"hop": 1, "between_forms": ["C", "D"], "atoms_that_move_A": [["C", 0.95]], "C_at_the_top": {"height_A": -1.84, "neighbours_A": {"Al": [1.9, 2.01, 2.01]}, "next_atom_beyond_those_A": 2.29, "Voronoi_volume_A3": 10.4}, "top_over_its_two_ends_eV": {"r²SCAN": [0.18, 0.17]}, "top_over_the_lowest_form_eV": {"r²SCAN": 0.99}}, {"hop": 2, "between_forms": ["C", "C"], "atoms_that_move_A": [["C", 1.66], ["Al", 0.99], ["Al", 0.99]], "C_at_the_top": {"height_A": -1.99, "neighbours_A": {"Al": [1.81, 1.98, 1.98], "Sc": [2.15]}, "next_atom_beyond_those_A": 3.0, "Voronoi_volume_A3": 11.4}, "top_over_its_two_ends_eV": {"r²SCAN": [0.4, 0.4]}, "top_over_the_lowest_form_eV": {"r²SCAN": 1.21}}, {"hop": 3, "between_forms": ["B", "D"], "atoms_that_move_A": [["C", 1.61]], "C_at_the_top": {"height_A": -1.91, "neighbours_A": {"Al": [1.85, 1.91], "Sc": [2.11, 2.27]}, "next_atom_beyond_those_A": 2.58, "Voronoi_volume_A3": 10.5}, "top_over_its_two_ends_eV": {"r²SCAN": [0.91, 0.43]}, "top_over_the_lowest_form_eV": {"r²SCAN": 1.25}}], "lowest_route_along_[10-1]": {"hops_in_a_repeat": 5, "repeat_A": {"[10-1]": 2.89, "[-12-1]": 5.01}, "highest_hop": 3, "migration_barrier_eV": {"r²SCAN": 1.25, "PBEsol": 1.33, "RPBE": 1.16}}, "lowest_route_along_[-12-1]": {"hops_in_a_repeat": 5, "repeat_A": {"[10-1]": 2.89, "[-12-1]": 5.01}, "highest_hop": 3, "migration_barrier_eV": {"r²SCAN": 1.25, "PBEsol": 1.33, "RPBE": 1.16}}}], "result": {"in the perfect crystal": {"migration_barrier_eV": {"r²SCAN": 1.98, "PBEsol": 1.91, "RPBE": 1.75}}, "along [10-1]": {"migration_barrier_eV": {"r²SCAN": 1.25, "PBEsol": 1.33, "RPBE": 1.16}}, "along [-12-1]": {"migration_barrier_eV": {"r²SCAN": 1.25, "PBEsol": 1.33, "RPBE": 1.16}}, "segregation_energy_eV_negative_if_bound": {"r²SCAN": -0.1, "PBEsol": -0.08, "RPBE": -0.08}, "easiest_top_over_the_lowest_state_in_the_perfect_crystal_eV": {"r²SCAN": 1.15, "PBEsol": 1.26, "RPBE": 1.07}, "easiest_direction_less_the_perfect_crystal_eV": {"r²SCAN": -0.73, "PBEsol": -0.58, "RPBE": -0.59}, "agreement": "The methods agree on the sign. In r²SCAN, PBEsol and RPBE the migration barrier is lower along the interface. They span 0.15 eV, or 21% of the largest.", "with_the_segregation_energy_counted": {"about": "That difference plus the segregation energy is the change in the activation energy of the flux that this defect carries, while it's dilute and in equilibrium with the perfect crystal. A strongly bound one soon fills its sites, and then gains less. Another defect may carry more.", "easiest_direction_less_the_perfect_crystal_eV": {"r²SCAN": -0.83, "PBEsol": -0.65, "RPBE": -0.68}, "agreement": "The methods agree on the sign. In r²SCAN, PBEsol and RPBE that flux has a lower activation energy along the interface. They span 0.18 eV, or 22% of the largest."}, "log10_rates": {"about": "The common logarithm of (kT/h) exp(−E/kT), per second, with that migration barrier as E. The prefactor is assumed, and entropies and correlation are left out, so it may be off by a few powers of ten. It's for a defect that is already there.", "at_100_C": {"easiest direction": {"r²SCAN": -4.0, "PBEsol": -5.1, "RPBE": -2.8, "spread": 2.3}, "perfect crystal": {"r²SCAN": -13.9, "PBEsol": -12.9, "RPBE": -10.7, "spread": 3.2}}, "at_400_C": {"easiest direction": {"r²SCAN": 3.8, "PBEsol": 3.2, "RPBE": 4.5, "spread": 1.3}, "perfect crystal": {"r²SCAN": -1.7, "PBEsol": -1.2, "RPBE": 0.0, "spread": 1.7}}}}, "structures": {"of": "C as an interstitial, at the interface, relaxed in r²SCAN", "cell_A": [[8.6688, 5.0049, 0.0], [-8.6688, 5.0049, 0.0], [-2.8896, 1.6683, 22.9648]], "interface_at_z_A": 11.48, "symbols": "Sc Al Al Al Ta Ta Ta Ta N N N N Sc Al Al Al Ta Ta Ta Ta N N N N Sc Al Al Al Ta Ta Ta Ta N N N N Sc Al Al Al Sc Al Al Al Sc Al Al Al Sc Al Al Al Al Al Al Sc N N N N Ta Ta Ta Ta N N N N Ta Ta Ta Ta N N N N Sc Al Al Al Sc Al Al Al Sc Al Al Al Sc Al Al Al Al Al Al Sc N N N N Ta Ta Ta Ta N N N N Ta Ta Ta Ta N N N N Sc Al Al Al Sc Al Al Al Sc Al Al Al Sc Al Al Al Al Al Al Sc N N N N Ta Ta Ta Ta N N N N Ta Ta Ta Ta N N N N C", "lowest_form_A": [[-2.89, 5.0, 22.12], [1.42, 2.52, 21.87], [-0.0, 4.97, 21.87], [-1.42, 2.52, 21.87], [-0.0, 1.66, 19.3], [1.45, 4.17, 19.3], [2.89, 1.67, 19.3], [-1.45, 4.17, 19.3], [-1.4, 5.86, 20.74], [-2.89, 3.28, 20.74], [-4.38, 5.86, 20.74], [-0.0, 3.34, 20.67], [-5.78, 10.01, 22.12], [-1.47, 7.52, 21.87], [-2.89, 9.98, 21.87], [-4.31, 7.52, 21.87], [-2.89, 6.67, 19.3], [-1.44, 9.18, 19.3], [-0.0, 6.67, 19.3], [-4.34, 9.18, 19.3], [-4.29, 10.87, 20.74], [-5.78, 8.29, 20.74], [-7.27, 10.87, 20.74], [-2.89, 8.34, 20.67], [-0.0, 10.01, 22.12], [4.31, 7.52, 21.87], [2.89, 9.98, 21.87], [1.47, 7.52, 21.87], [2.89, 6.67, 19.3], [4.34, 9.18, 19.3], [5.78, 6.67, 19.3], [1.44, 9.18, 19.3], [1.49, 10.87, 20.74], [-0.0, 8.29, 20.74], [-1.49, 10.87, 20.74], [2.89, 8.34, 20.67], [2.88, 1.68, 1.31], [-1.49, 4.2, 1.41], [-0.02, 1.64, 1.43], [1.46, 4.2, 1.42], [-2.9, 5.01, 3.76], [1.43, 2.51, 3.72], [-0.02, 5.05, 3.72], [-1.49, 2.5, 3.72], [-0.1, 3.4, 6.08], [4.35, 0.82, 6.11], [2.86, 3.33, 6.13], [1.44, 0.86, 6.13], [2.99, 1.61, 8.55], [-1.47, 4.18, 8.53], [0.03, 1.67, 8.51], [1.46, 4.14, 8.51], [1.5, 2.47, 10.94], [0.0, 5.05, 10.92], [-1.48, 2.48, 10.92], [-2.9, 5.01, 10.78], [-1.41, 5.86, 12.11], [-2.89, 3.3, 12.11], [-4.36, 5.85, 12.13], [0.0, 3.34, 12.01], [0.0, 1.66, 13.5], [1.45, 4.17, 13.5], [2.89, 1.67, 13.53], [-1.44, 4.17, 13.5], [-1.45, 5.84, 14.96], [-2.89, 3.34, 14.96], [-4.33, 5.84, 14.96], [0.0, 3.34, 14.95], [0.0, 1.67, 16.4], [1.45, 4.17, 16.4], [2.89, 1.67, 16.41], [-1.44, 4.17, 16.4], [-1.45, 5.84, 17.85], [-2.89, 3.34, 17.85], [-4.33, 5.84, 17.85], [0.0, 3.34, 17.85], [-0.01, 6.69, 1.31], [-4.38, 9.2, 1.42], [-2.9, 6.66, 1.43], [-1.44, 9.19, 1.44], [-5.81, 10.01, 3.77], [-1.46, 7.52, 3.76], [-2.92, 10.01, 3.76], [-4.36, 7.49, 3.76], [-2.91, 8.35, 6.18], [1.42, 5.89, 6.09], [-0.02, 8.36, 6.14], [-1.47, 5.88, 6.1], [0.02, 6.65, 8.48], [-4.28, 9.18, 8.55], [-2.84, 6.69, 8.52], [-1.43, 9.16, 8.49], [-1.39, 7.48, 10.92], [-2.88, 10.06, 10.92], [-4.36, 7.49, 10.95], [-5.77, 10.0, 10.76], [-4.3, 10.86, 12.11], [-5.77, 8.31, 12.12], [-7.25, 10.86, 12.11], [-2.88, 8.34, 12.02], [-2.88, 6.67, 13.51], [-1.44, 9.18, 13.5], [0.0, 6.67, 13.52], [-4.33, 9.18, 13.5], [-4.34, 10.84, 14.96], [-5.78, 8.35, 14.96], [-7.22, 10.84, 14.96], [-2.89, 8.34, 14.95], [-2.89, 6.67, 16.4], [-1.44, 9.17, 16.4], [0.0, 6.67, 16.41], [-4.33, 9.18, 16.4], [-4.34, 10.84, 17.85], [-5.78, 8.34, 17.85], [-7.22, 10.84, 17.85], [-2.89, 8.34, 17.85], [5.76, 6.67, 1.31], [1.41, 9.2, 1.42], [2.88, 6.66, 1.43], [4.34, 9.2, 1.43], [-0.02, 10.03, 3.77], [4.32, 7.51, 3.76], [2.89, 10.04, 3.76], [1.43, 7.53, 3.76], [2.88, 8.36, 6.18], [7.17, 5.84, 6.09], [5.73, 8.34, 6.1], [4.31, 5.84, 6.14], [5.81, 6.67, 8.48], [1.47, 9.13, 8.54], [2.91, 6.66, 8.49], [4.35, 9.13, 8.52], [4.38, 7.48, 10.92], [2.89, 10.04, 10.95], [1.41, 7.47, 10.92], [0.01, 10.01, 10.76], [1.48, 10.86, 12.12], [0.0, 8.3, 12.11], [-1.47, 10.86, 12.11], [2.9, 8.34, 12.02], [2.89, 6.67, 13.5], [4.34, 9.17, 13.51], [5.78, 6.67, 13.52], [1.44, 9.17, 13.5], [1.44, 10.84, 14.96], [0.0, 8.35, 14.96], [-1.44, 10.84, 14.96], [2.89, 8.34, 14.95], [2.89, 6.67, 16.4], [4.34, 9.17, 16.4], [5.78, 6.67, 16.41], [1.45, 9.17, 16.4], [1.44, 10.84, 17.85], [0.0, 8.34, 17.85], [-1.44, 10.84, 17.85], [2.89, 8.34, 17.85], [1.44, 2.5, 7.32]], "top_of_the_easiest_route_A": [[-2.89, 5.0, 22.12], [1.42, 2.52, 21.87], [0.0, 4.97, 21.87], [-1.42, 2.52, 21.87], [0.0, 1.66, 19.3], [1.45, 4.17, 19.3], [2.89, 1.67, 19.3], [-1.45, 4.17, 19.3], [-1.4, 5.86, 20.74], [-2.89, 3.28, 20.74], [-4.38, 5.86, 20.74], [0.0, 3.34, 20.67], [-5.78, 10.01, 22.12], [-1.47, 7.52, 21.87], [-2.89, 9.98, 21.87], [-4.31, 7.52, 21.87], [-2.89, 6.67, 19.3], [-1.44, 9.18, 19.3], [0.0, 6.67, 19.3], [-4.34, 9.18, 19.3], [-4.29, 10.87, 20.74], [-5.78, 8.29, 20.74], [-7.27, 10.87, 20.74], [-2.89, 8.34, 20.67], [0.0, 10.01, 22.12], [4.31, 7.52, 21.87], [2.89, 9.98, 21.87], [1.47, 7.52, 21.87], [2.89, 6.67, 19.3], [4.34, 9.18, 19.3], [5.78, 6.67, 19.3], [1.44, 9.18, 19.3], [1.49, 10.87, 20.74], [0.0, 8.29, 20.74], [-1.49, 10.87, 20.74], [2.89, 8.34, 20.67], [2.91, 1.67, 1.3], [-1.46, 4.18, 1.41], [0.02, 1.63, 1.41], [1.49, 4.18, 1.41], [-2.86, 5.0, 3.75], [1.49, 2.49, 3.72], [0.03, 5.01, 3.72], [-1.43, 2.49, 3.73], [0.02, 3.3, 6.08], [4.38, 0.82, 6.1], [2.95, 3.29, 6.03], [1.49, 0.83, 6.1], [2.95, 1.64, 8.47], [-1.28, 4.22, 8.55], [0.06, 1.71, 8.52], [1.61, 4.11, 8.22], [1.48, 2.4, 10.92], [-0.03, 5.0, 11.19], [-1.49, 2.46, 10.92], [-2.92, 5.0, 10.77], [-1.43, 5.88, 12.09], [-2.89, 3.3, 12.12], [-4.37, 5.86, 12.12], [0.0, 3.3, 12.04], [-0.01, 1.66, 13.51], [1.45, 4.17, 13.52], [2.88, 1.67, 13.52], [-1.46, 4.16, 13.52], [-1.46, 5.84, 14.97], [-2.9, 3.34, 14.96], [-4.34, 5.84, 14.96], [-0.0, 3.33, 14.96], [-0.0, 1.67, 16.4], [1.44, 4.17, 16.41], [2.89, 1.67, 16.41], [-1.45, 4.17, 16.41], [-1.45, 5.84, 17.85], [-2.89, 3.34, 17.85], [-4.33, 5.84, 17.85], [-0.0, 3.34, 17.85], [0.02, 6.67, 1.3], [-4.33, 9.19, 1.42], [-2.87, 6.64, 1.41], [-1.4, 9.18, 1.42], [-5.74, 10.01, 3.73], [-1.41, 7.51, 3.73], [-2.86, 10.02, 3.75], [-4.3, 7.5, 3.73], [-2.85, 8.34, 6.15], [1.47, 5.84, 6.04], [0.03, 8.35, 6.05], [-1.4, 5.82, 6.09], [0.04, 6.76, 8.38], [-4.28, 9.18, 8.51], [-2.83, 6.68, 8.51], [-1.45, 9.21, 8.5], [-1.48, 7.55, 10.92], [-2.91, 10.07, 10.91], [-4.4, 7.49, 10.91], [-5.86, 9.98, 10.7], [-4.32, 10.86, 12.1], [-5.8, 8.3, 12.1], [-7.25, 10.9, 12.16], [-2.92, 8.35, 12.02], [-2.9, 6.67, 13.5], [-1.45, 9.18, 13.5], [-0.01, 6.69, 13.54], [-4.35, 9.18, 13.5], [-4.34, 10.84, 14.96], [-5.78, 8.35, 14.96], [-7.22, 10.84, 14.97], [-2.9, 8.34, 14.95], [-2.89, 6.67, 16.4], [-1.45, 9.18, 16.4], [-0.0, 6.67, 16.41], [-4.34, 9.18, 16.4], [-4.34, 10.84, 17.85], [-5.78, 8.34, 17.85], [-7.22, 10.84, 17.85], [-2.89, 8.34, 17.85], [5.8, 6.67, 1.31], [1.44, 9.19, 1.42], [2.91, 6.64, 1.41], [4.37, 9.19, 1.42], [0.03, 10.02, 3.74], [4.37, 7.5, 3.75], [2.92, 10.02, 3.74], [1.47, 7.51, 3.72], [2.91, 8.34, 6.15], [7.24, 5.84, 6.1], [5.81, 8.33, 6.1], [4.36, 5.83, 6.1], [5.83, 6.71, 8.47], [1.49, 9.19, 8.5], [2.96, 6.74, 8.5], [4.38, 9.17, 8.48], [4.36, 7.46, 10.91], [2.89, 10.04, 10.92], [1.46, 7.48, 10.93], [-0.0, 9.96, 10.73], [1.47, 10.84, 12.11], [-0.01, 8.29, 12.11], [-1.48, 10.86, 12.11], [2.9, 8.34, 12.03], [2.89, 6.67, 13.51], [4.33, 9.18, 13.51], [5.77, 6.67, 13.52], [1.44, 9.18, 13.5], [1.44, 10.84, 14.96], [-0.01, 8.35, 14.97], [-1.45, 10.84, 14.96], [2.89, 8.34, 14.96], [2.89, 6.67, 16.41], [4.33, 9.18, 16.41], [5.78, 6.67, 16.41], [1.44, 9.18, 16.4], [1.44, 10.84, 17.85], [-0.0, 8.35, 17.85], [-1.44, 10.84, 17.85], [2.89, 8.34, 17.85], [0.86, 5.22, 9.58]]}, "run_times": ["search for forms and paths on the learned potential PET-MAD (157 atoms): 1,508 s on 16 vCPUs (AMD EPYC).", "r²SCAN relaxations of forms, paths and saddles in the DFT code, 17 runs (109 to 157 atoms): 136 to 1,246 s each on 8 vCPUs (AMD EPYC, AMD EPYC 9755, Intel Xeon).", "search for forms and paths on the learned potential PET-MAD, 12 runs (109 to 157 atoms): 3 to 1,370 s each on 8 vCPUs (AMD EPYC, Intel Xeon).", "r²SCAN single point, with a search for lower electronic states, in the DFT code, 7 runs (157 atoms): 610 to 1,389 s each on 16 vCPUs (AMD EPYC, AMD EPYC 9755).", "PBEsol stresses of the perfect crystal, for its lattice, in the DFT code (4 atoms): 5 s on 16 vCPUs (AMD EPYC).", "PBEsol single point, with a search for lower electronic states, in the DFT code, 3 runs (157 atoms): 23 to 27 s each on one H100.", "RPBE stresses of the perfect crystal, for its lattice, in the DFT code (4 atoms): 5 s on 16 vCPUs (AMD EPYC).", "RPBE single point, with a search for lower electronic states, in the DFT code, 3 runs (157 atoms): 23 to 30 s each on one H100.", "r²SCAN single point, with a search for lower electronic states, in the DFT code (156 atoms): 55 s on one H200.", "PBEsol single point, with a search for lower electronic states, in the DFT code (156 atoms): 21 s on one H200.", "RPBE single point, with a search for lower electronic states, in the DFT code (156 atoms): 22 s on one H200.", "r²SCAN single point, with a search for lower electronic states, in the DFT code, 5 runs (108 to 109 atoms): 342 to 1,072 s each on 8 vCPUs (AMD EPYC, Intel Xeon).", "PBEsol single point, with a search for lower electronic states, in the DFT code, 3 runs (108 to 109 atoms): 115 to 136 s each on 8 vCPUs (AMD EPYC, Intel Xeon).", "RPBE single point, with a search for lower electronic states, in the DFT code, 3 runs (108 to 109 atoms): 118 to 136 s each on 8 vCPUs (AMD EPYC, Intel Xeon)."]}